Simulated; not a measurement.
{"material": "amorphous As₁₅Ge₁₀Sb₁₀Te₆₅", "family": "chalcogenide glasses", "design": {"Ge": 10, "As": 15, "Sb": 10, "Si": 0, "Ga": 0, "chalcogens": {"Te": 100}}, "nominal_atomic_percent": {"As": 15, "Ge": 10, "Sb": 10, "Te": 65.0}, "method": "One small cell of this glass, which a learned potential quenched from the melt. r²SCAN-D3 in the DFT code relaxed the atoms without spin, in a cell whose volume the potential had set, and HSE06 was run on the result. A gap lies between a cell's highest filled and lowest empty levels at Γ. The gap without tail states leaves about four orbitals per hundred atoms out of each band. The formation energy is from the elements' crystals, with no correction. The quench is many orders of magnitude faster than any real melt's, and the glass has no hydrogen or pores, so a deposited film may be denser or lighter. This composition may crystallise or unmix when it is really melted. In tests r²SCAN-D3 lowered the potential's resting cells by 20 to 75 meV/atom, so the potential's structures are approximate.", "check_against_measurements": "None of these values has been checked against measurements.", "atoms_in_the_cell": {"As": 12, "Ge": 8, "Sb": 8, "Te": 52}, "shows_crystalline_order": false, "formation_energy_ev_per_atom": 0.064, "r2scan_gap_ev": 0.111, "r2scan_gap_without_tail_states_ev": 0.845, "hse06_gap_ev": 0.188, "hse06_gap_without_tail_states_ev": 1.132, "relaxation": {"converged": true, "steps": 12, "energy_change_ev": -1.814, "largest_force_left_ev_per_angstrom": 0.042}, "structure_from_the_learned_potential": {"cubic_cell_side_angstrom": 13.961, "positions_angstrom": {"As": [[7.712, 12.445, 8.907], [12.311, 7.827, 11.494], [2.852, 12.57, 4.11], [12.266, 7.659, 9.02], [12.699, 5.519, 0.135], [10.782, 6.179, 12.626], [0.191, 13.41, 10.6], [1.386, 12.974, 6.111], [4.395, 8.109, 2.291], [2.71, 6.819, 0.941], [1.353, 5.41, 2.584], [5.6, 11.574, 2.177]], "Ge": [[0.421, 9.576, 2.836], [4.059, 0.118, 8.844], [11.862, 7.098, 1.836], [4.387, 1.75, 5.898], [1.787, 8.811, 10.254], [9.259, 10.125, 1.951], [4.905, 6.3, 3.918], [11.467, 5.372, 8.614]], "Sb": [[7.882, 13.911, 13.633], [13.141, 13.238, 4.576], [4.893, 9.774, 6.53], [4.868, 11.04, 11.35], [10.456, 4.166, 10.819], [6.009, 4.048, 12.586], [11.667, 3.973, 5.22], [11.346, 11.344, 8.87]], "Te": [[2.788, 5.079, 4.771], [11.623, 3.506, 1.434], [9.619, 6.063, 2.66], [4.3, 3.662, 0.966], [7.093, 2.466, 8.498], [13.355, 4.002, 7.489], [13.523, 6.944, 3.899], [7.849, 7.698, 11.71], [9.899, 8.701, 8.809], [6.695, 9.983, 8.918], [6.227, 7.207, 6.097], [6.422, 4.442, 2.814], [2.923, 11.759, 9.383], [4.712, 6.073, 8.466], [9.781, 1.679, 8.35], [3.301, 1.226, 3.505], [12.502, 0.779, 12.253], [1.876, 3.551, 13.071], [0.806, 12.401, 2.348], [13.394, 3.185, 11.236], [9.755, 12.376, 3.242], [10.306, 1.508, 5.6], [9.523, 12.243, 10.847], [2.613, 7.766, 7.834], [13.922, 1.94, 1.476], [4.024, 8.397, 11.672], [5.293, 0.824, 11.129], [0.39, 2.172, 4.24], [3.392, 4.822, 11.03], [6.766, 11.006, 4.576], [9.758, 5.551, 6.674], [6.696, 6.476, 13.922], [3.114, 11.733, 13.623], [12.426, 10.413, 5.226], [8.437, 2.761, 13.583], [9.269, 12.001, 6.836], [7.206, 10.497, 0.304], [3.135, 0.445, 12.921], [8.412, 8.387, 3.722], [0.578, 6.48, 11.066], [2.694, 2.119, 7.877], [0.763, 10.479, 6.793], [7.753, 5.396, 10.072], [10.466, 13.529, 0.846], [5.386, 13.39, 6.645], [6.23, 0.171, 2.021], [12.836, 0.013, 8.398], [11.49, 9.459, 0.769], [6.524, 3.292, 5.812], [13.357, 10.959, 11.189], [2.863, 9.256, 4.052], [1.061, 8.733, 0.331]]}}, "structure_relaxed_by_dft": {"cubic_cell_side_angstrom": 13.961, "positions_angstrom": {"As": [[7.594, 12.551, 8.973], [12.346, 7.846, 11.237], [2.776, 11.902, 3.815], [12.155, 7.713, 8.834], [12.768, 5.404, 13.799], [10.856, 6.177, 12.346], [0.228, 13.452, 10.48], [1.615, 12.697, 5.925], [4.256, 8.25, 2.505], [2.812, 6.874, 1.052], [1.518, 5.313, 2.541], [5.592, 11.347, 2.116]], "Ge": [[13.956, 9.488, 2.831], [4.004, 0.194, 8.924], [11.808, 6.817, 1.623], [4.338, 1.934, 5.999], [1.876, 9.001, 10.512], [9.31, 9.958, 2.05], [4.814, 6.394, 4.052], [11.418, 5.395, 8.427]], "Sb": [[7.888, 13.958, 13.841], [13.218, 13.213, 4.672], [4.788, 9.894, 6.652], [4.944, 11.187, 11.266], [10.583, 4.126, 10.667], [6.309, 4.001, 12.685], [11.526, 3.976, 5.01], [11.244, 11.333, 8.601]], "Te": [[2.627, 5.302, 4.933], [11.678, 3.234, 0.876], [9.583, 5.865, 2.486], [4.3, 3.628, 0.918], [7.319, 2.457, 8.952], [13.269, 3.985, 7.238], [13.519, 6.762, 3.636], [7.906, 7.729, 11.678], [9.718, 8.623, 8.656], [6.632, 10.035, 8.896], [6.02, 7.261, 6.261], [6.365, 4.412, 3.298], [2.827, 11.843, 9.451], [4.39, 5.959, 8.33], [9.986, 1.541, 8.298], [3.205, 1.312, 3.666], [12.734, 1.072, 12.147], [2.176, 3.748, 13.013], [0.688, 12.347, 2.271], [13.583, 3.397, 10.895], [9.842, 12.254, 3.268], [10.094, 1.537, 5.547], [9.491, 12.193, 10.754], [2.55, 8.042, 8.028], [0.025, 1.687, 1.12], [4.185, 8.517, 11.74], [5.292, 0.943, 11.159], [0.533, 2.036, 4.07], [3.819, 5.079, 11.15], [6.88, 10.795, 4.575], [9.818, 5.74, 6.392], [6.841, 6.525, 13.913], [3.365, 11.723, 13.681], [12.143, 10.506, 5.51], [8.277, 2.77, 0.439], [9.122, 12.246, 6.842], [7.37, 10.524, 0.324], [3.167, 0.422, 12.964], [8.419, 8.229, 3.782], [0.699, 6.65, 11.12], [2.606, 2.178, 7.946], [0.586, 10.522, 6.968], [7.782, 5.254, 10.12], [10.565, 13.36, 0.865], [5.352, 13.567, 6.767], [6.313, 13.894, 2.212], [12.856, 13.955, 8.216], [11.566, 9.331, 0.822], [6.521, 3.498, 6.006], [13.079, 11.287, 11.354], [2.512, 9.19, 4.284], [1.059, 8.704, 0.467]]}}, "run_times": ["a learned potential's quench at 0.5 K/ps in LAMMPS, 4 melts to a run, 4 runs (400 atoms): 4,345 to 8,242 s each on 4 vCPUs (AMD EPYC).", "a learned potential's quench of 6 small cells in LAMMPS (80 atoms): 189 s on 4 vCPUs (AMD EPYC).", "r²SCAN-D3 relaxation, 6 runs (80 atoms): 123 to 259 s each on 16 vCPUs (AMD EPYC).", "r²SCAN-D3 single point, 6 runs (80 atoms): 9 to 28 s each on 16 vCPUs (AMD EPYC, Intel Xeon).", "HSE06 single point, 6 runs (80 atoms): 30 to 75 s each on 16 vCPUs (AMD EPYC, Intel Xeon)."]}